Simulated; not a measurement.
{"formula": "BaAuSeF", "space_group": "Cmme", "property": "effective masses", "method": {"name": "r²SCAN without spin–orbit coupling or phonons, as the bare bands' conductivity masses, averaged over each edge's carriers at 300 K", "program": "The DFT code and BoltzTraP2 26.3.1", "known_error": "In our tests against HSE06 with spin–orbit coupling, r²SCAN's mean masses were 8% off for the electrons of 12 semiconductors and 13% off for the holes of nine, which were mostly too light."}, "notes": ["A carrier's mass is the harmonic mean over directions.", "The distance to the next band is the least at one k-point, among the states within 0.1 eV of the edge.", "Spin–orbit coupling on its heavy atoms can change the masses markedly.", "Values are capped at 50 mₑ. A heavier mass is only rough, and the interpolation's noise can make it far too light.", "Coordinates of k are in the reciprocal axes of the conventional cell.", "The remaining notes are on the crystal's structure and ground state.", "In our tests on compounds of Rh, Ir, Pd, Pt or Au with oxygen or a halogen, the gap in r²SCAN was typically 30 to 50% narrower than HSE06's, which may itself be too wide.", "With spin–orbit coupling a gap in r²SCAN is usually too narrow, so it needn't be nearer the real one than the gap without."], "structure": {"cell": {"a": 6.34, "b": 6.42, "c": 9.298}, "sites": [["Ba", "4g", 0, 0.25, 0.3456], ["Au", "4c", 0, 0, 0], ["Se", "4g", 0, 0.25, 0.7991], ["F", "4b", 0.25, 0, 0.5]], "relaxed_in": "r²SCAN", "starting_structure": "a guess, made by putting other elements into another crystal's structure, and relaxing or resizing it with learned potentials"}, "values": {"electron_mass_mₑ": 0.55, "electron_masses_by_direction_mₑ": {"along b": 0.26, "along a": 0.94, "along c": 1.7}, "electron_density_of_states_mass_mₑ": 0.94, "effective_density_of_conduction_states_at_300_K_per_cm3": 2.3e+19, "conduction_bottom_at": "near k = (0, 0, 0.11)", "distance_to_the_next_conduction_band_eV": 0.51, "hole_mass_mₑ": 0.46, "hole_masses_by_direction_mₑ": {"along a": 0.29, "along b": 0.32, "along c": "over 50"}, "hole_density_of_states_mass_mₑ": 1.0, "effective_density_of_valence_states_at_300_K_per_cm3": 2.6e+19, "valence_top_at": "zone-boundary point k = (0, 0, 0.5)", "distance_to_the_next_valence_band_eV": 0.35}, "ground_state": {"method": "r²SCAN", "program": "dft", "energy_above_hull_meV_per_atom": 0, "magnetic_order": "none"}, "notes_on_the_results": {"notes": ["Holes, whose edge lies at the zone-boundary point k = (0, 0, 0.5): 0.29 mₑ along a, 0.32 along b and 80 along c, with a harmonic mean of 0.46. Their density-of-states mass, with all bands and valleys, is 1.01 mₑ. At the edge's own wavevector, the next band lies 0.41 eV lower. Among the states within 0.1 eV of the edge, that vertical distance falls to about 0.35 eV."]}, "run_times": {"this_property": ["r²SCAN single point with band energies, 2 runs (8 atoms, 48 k-points): 9 s (bands at 1 k-point) and 14 s (bands at 62 k-points) on 4 vCPUs (AMD EPYC).", "r²SCAN single point with band energies, 5 runs (8 atoms, 48 k-points): from 11 s (bands at 320 k-points) to 20 s (bands at 248 k-points) on 16 vCPUs (AMD EPYC), summing to 78 s.", "BoltzTraP2, band interpolation and Boltzmann transport (8 atoms, 4 bands, 809 irreducible k-points): 26 s on 4 vCPUs (Intel Xeon).", "Together these used 24 vCPU-minutes."]}}